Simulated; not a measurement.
{"material": "amorphous Si₆₀Ta₃₄Al₆ oxynitride with 10% N", "family": "silicate, aluminate and oxynitride glasses", "design": {"Al": 6, "Mg": 0, "Sr": 0, "La": 0, "Y": 0, "Sc": 0, "Ta": 34, "Ti": 0, "nitrogen": 10}, "nominal_atomic_percent": {"Si": 19.75, "Ta": 11.19, "Al": 1.98, "O": 60.38, "N": 6.71}, "method": "One small cell of this glass, which a learned potential quenched from the melt. r²SCAN in the DFT code relaxed the atoms without spin, in a cell whose volume the potential had set, and HSE06 was run on the result. A gap lies between a cell's highest filled and lowest empty levels at Γ, so tail and defect states count. The formation energy is from the elements' crystals and O₂ and N₂ molecules, with no correction. The quench is many orders of magnitude faster than any real melt's, and the glass has no hydrogen or pores, so a deposited film may be denser or lighter. This composition may crystallise, unmix or lose nitrogen when it is really melted.", "check_against_measurements": "None of these values has been checked against measurements.", "atoms_in_the_cell": {"Al": 2, "N": 5, "O": 50, "Si": 16, "Ta": 9}, "shows_crystalline_order": false, "formation_energy_ev_per_atom": -2.71, "r2scan_gap_ev": 2.715, "hse06_gap_ev": 3.626, "relaxation": {"converged": true, "steps": 10, "energy_change_ev": -0.249, "largest_force_left_ev_per_angstrom": 0.044}, "structure_from_the_learned_potential": {"cubic_cell_side_angstrom": 10.806, "positions_angstrom": {"Al": [[1.5, 9.999, 9.312], [0.258, 8.104, 5.994]], "N": [[6.977, 6.154, 8.27], [4.568, 4.536, 7.739], [5.212, 4.265, 4.951], [5.035, 2.466, 9.544], [10.232, 9.899, 6.275]], "O": [[1.221, 6.989, 2.389], [4.73, 4.342, 2.175], [10.169, 2.055, 9.991], [3.024, 3.093, 6.226], [7.626, 0.526, 9.789], [2.511, 5.615, 9.078], [7.702, 4.334, 6.258], [5.047, 10.523, 8.668], [7.319, 6.158, 4.439], [7.246, 1.113, 3.008], [1.617, 2.975, 8.795], [0.379, 4.671, 1.627], [5.813, 9.521, 2.657], [9.708, 6.833, 0.982], [7.692, 0.458, 7.202], [7.798, 8.684, 7.199], [0.725, 3.258, 4.462], [9.708, 5.893, 3.342], [5.469, 2.138, 6.792], [5.05, 5.076, 10.172], [3.568, 8.05, 2.978], [8.931, 7.787, 9.38], [10.675, 1.507, 7.42], [2.436, 8.433, 9.364], [3.111, 2.934, 3.739], [1.322, 1.81, 1.854], [1.69, 10.472, 7.671], [3.023, 5.64, 3.836], [7.449, 2.96, 8.639], [7.885, 10.096, 4.889], [0.477, 6.784, 9.89], [4.426, 8.884, 0.542], [3.096, 3.222, 0.274], [7.548, 3.648, 3.72], [8.813, 10.524, 1.473], [6.496, 8.488, 9.562], [8.382, 8.213, 3.163], [9.576, 7.332, 5.459], [9.024, 5.242, 9.794], [9.368, 2.486, 2.331], [4.816, 1.643, 1.334], [10.628, 10.101, 9.917], [4.557, 7.213, 8.529], [1.026, 7.338, 7.401], [1.578, 7.811, 4.819], [2.496, 0.225, 10.363], [3.291, 10.55, 2.212], [7.102, 3.088, 1.146], [10.069, 3.891, 7.927], [1.52, 1.027, 5.408]], "Si": [[10.674, 6.19, 2.083], [1.655, 7.008, 8.827], [8.466, 10.017, 6.446], [7.727, 2.569, 2.564], [6.924, 4.622, 4.851], [0.618, 0.282, 6.639], [2.116, 2.503, 5.02], [2.346, 7.141, 3.587], [7.551, 7.777, 8.528], [5.341, 5.764, 8.64], [4.265, 9.239, 2.145], [4.043, 4.356, 3.641], [8.734, 6.951, 4.159], [4.639, 3.502, 6.411], [0.035, 2.612, 8.567], [9.721, 6.637, 10.182]], "Ta": [[5.302, 3.348, 0.522], [6.282, 1.325, 8.37], [3.003, 1.226, 1.013], [7.606, 9.995, 3.032], [8.247, 4.495, 8.116], [9.28, 0.41, 10.564], [3.256, 3.842, 9.211], [0.269, 3.107, 2.63], [4.646, 8.878, 9.478]]}}, "structure_relaxed_by_dft": {"cubic_cell_side_angstrom": 10.806, "positions_angstrom": {"Al": [[1.539, 10.053, 9.306], [0.246, 8.089, 5.982]], "N": [[6.997, 6.141, 8.284], [4.537, 4.532, 7.769], [5.167, 4.279, 4.957], [5.113, 2.399, 9.568], [10.261, 9.882, 6.281]], "O": [[1.203, 7.022, 2.366], [4.744, 4.297, 2.192], [10.173, 2.088, 9.968], [3.011, 3.084, 6.232], [7.718, 0.492, 9.777], [2.449, 5.665, 9.108], [7.635, 4.317, 6.25], [5.065, 10.493, 8.636], [7.305, 6.152, 4.438], [7.231, 1.098, 3.012], [1.615, 2.996, 8.758], [0.424, 4.662, 1.692], [5.809, 9.502, 2.691], [9.665, 6.767, 0.983], [7.7, 0.442, 7.184], [7.841, 8.671, 7.197], [0.703, 3.25, 4.475], [9.724, 5.878, 3.359], [5.456, 2.159, 6.824], [5.029, 5.058, 10.162], [3.57, 8.033, 2.98], [8.939, 7.8, 9.386], [10.682, 1.488, 7.422], [2.472, 8.484, 9.356], [3.07, 2.92, 3.728], [1.259, 1.794, 1.858], [1.731, 10.497, 7.661], [2.979, 5.617, 3.798], [7.498, 2.969, 8.652], [7.904, 10.088, 4.88], [0.493, 6.892, 9.952], [4.459, 8.88, 0.552], [3.123, 3.242, 0.223], [7.48, 3.667, 3.696], [8.839, 10.514, 1.506], [6.512, 8.49, 9.553], [8.37, 8.194, 3.17], [9.56, 7.309, 5.463], [9.104, 5.243, 9.707], [9.337, 2.5, 2.359], [4.757, 1.664, 1.372], [10.664, 10.151, 9.912], [4.566, 7.196, 8.551], [0.994, 7.376, 7.427], [1.569, 7.795, 4.81], [2.546, 0.295, 10.367], [3.288, 10.516, 2.192], [7.082, 3.033, 1.13], [10.101, 3.896, 7.828], [1.522, 1.022, 5.397]], "Si": [[10.669, 6.186, 2.087], [1.639, 7.095, 8.845], [8.498, 10.013, 6.45], [7.682, 2.561, 2.573], [6.88, 4.633, 4.846], [0.63, 0.272, 6.644], [2.102, 2.494, 5.026], [2.327, 7.132, 3.572], [7.573, 7.767, 8.516], [5.368, 5.752, 8.645], [4.283, 9.211, 2.154], [4.013, 4.345, 3.621], [8.724, 6.926, 4.162], [4.615, 3.522, 6.418], [0.02, 2.633, 8.531], [9.731, 6.641, 10.176]], "Ta": [[5.295, 3.325, 0.484], [6.26, 1.32, 8.357], [2.972, 1.224, 1.083], [7.622, 9.977, 3.04], [8.28, 4.472, 8.071], [9.325, 0.438, 10.595], [3.185, 3.938, 9.209], [0.245, 3.106, 2.661], [4.686, 8.861, 9.488]]}}, "run_times": ["a learned potential's quench at 7 K/ps in LAMMPS, 4 melts to a run, 4 runs (401 atoms): 3,564 to 4,106 s each on 4 vCPUs (AMD EPYC).", "a learned potential's quench of 6 small cells in LAMMPS (79 atoms): 267 s on 4 vCPUs (AMD EPYC).", "r²SCAN relaxation, 6 runs (79 to 82 atoms): 32 to 123 s each on 16 vCPUs (AMD EPYC, Intel Xeon).", "r²SCAN single point, 6 runs (79 to 82 atoms): 12 to 17 s each on 16 vCPUs (Intel Xeon).", "HSE06 single point, 6 runs (79 to 82 atoms): 28 to 49 s each on 16 vCPUs (Intel Xeon)."]}